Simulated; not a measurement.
{"formula": "RbSi2O4(OH)", "space_group": "Pna2_1", "property": "orbital make-up of the electronic states", "method": {"name": "r²SCAN, with Löwdin's projections of the states", "program": "our DFT code", "known_error": "In our tests on 61 crystals, our DFT code and VASP agreed within 0.05 eV on a centre and 1 point on a share nine times in ten, but another choice of orbitals often changes a share by 10 to 60% of itself, and typically moves a centre by 0.1 eV, or by 0.3 for an early metal's d and 0.7 for a metal's p."}, "notes": ["Our DFT code projects the states on free atoms' orbitals, made orthogonal by Löwdin's method, and our own script averages over energy, so counts and shares are approximate.", "A shell's centre is the mean energy of the middle 80% of its filled states, over all its element's atoms, and its marks are the means around their 10% and 90% points. Its count includes its share of the bonds, so a formally empty shell has one too.", "What a shell has below the lowest energy that is counted, as in the 2s bands of N, O and F, is left out, so its count can be short.", "Energies are from the valence-band top, and states are counted down to −12 eV, or −17 for Rb 4p. A shell may have gaps between its marks, so its centre is a mean and needn't be a level. Weight in a distant band can pull a mark far out, and the centre too.", "The shares of the highest filled and the lowest empty state are means over any states that are degenerate with them. Those within 0.3 eV can differ, since a flatter band nearby can outweigh that state.", "These states are calculated without spin–orbit coupling, which would split Rb 4p.", "The remaining notes are on the crystal's structure and ground state.", "The gap in r²SCAN is typically 20 to 30% too narrow, by our tests."], "caution": "Some of these results are doubtful; see the notes after them.", "structure": {"cell": {"a": 12.805, "b": 4.804, "c": 8.29}, "sites": [["Rb", "4a", 0.0365, 0.032, 0], ["H", "4a", 0.0139, 0.5175, 0.2518], ["Si", "4a", 0.1861, 0.5105, 0.6896], ["Si", "4a", 0.1922, 0.5064, 0.3154], ["O", "4a", 0.0773, 0.6371, 0.7413], ["O", "4a", 0.0831, 0.6412, 0.2593], ["O", "4a", 0.1901, 0.4021, 0.502], ["O", "4a", 0.2154, 0.2358, 0.798], ["O", "4a", 0.2174, 0.2333, 0.2062]], "relaxed_in": "r²SCAN", "starting_structure": "a guess, made by putting other elements into another crystal's structure, and relaxing or resizing it with learned potentials"}, "values": {"filled_shells": {"Rb 4p": {"electrons_per_atom": 6.0, "centre_eV": -8.16, "lower_mark_eV": -8.3, "upper_mark_eV": -8.0}, "H 1s": {"electrons_per_atom": 0.4, "centre_eV": -6.25, "lower_mark_eV": -7.7, "upper_mark_eV": -4.1}, "Si 3p": {"electrons_per_atom": 0.9, "centre_eV": -4.57, "lower_mark_eV": -7.1, "upper_mark_eV": -1.6}, "O 2p": {"electrons_per_atom": 5.2, "centre_eV": -2.63, "lower_mark_eV": -6.7, "upper_mark_eV": -0.3}}, "shares_within_0.3_eV_of_the_valence_band_top_percent": {"O 2p": 95, "Si 3p": 2, "the rest": 3}, "shares_within_0.3_eV_of_the_conduction_band_bottom_percent": {"O 2p": 2, "H 1s": 1, "Si 3p": 1, "the rest": 96}, "shares_of_the_highest_filled_state_percent": {"O 2p": 96, "Si 3p": 2, "the rest": 3}, "shares_of_the_lowest_empty_state_percent": {"H 1s": 1, "the rest": 98}}, "ground_state": {"method": "r²SCAN", "program": "our DFT code", "energy_above_hull_meV_per_atom": 0, "magnetic_order": "none"}, "notes_on_the_results": {"notes": ["The highest energy at which Rb 4p holds most of the states is −7.98 eV, with no empty range between that and the next filled states.", "The rest of the states lies in shells that aren't named, such as most elements' outer s, or in no orbital, as between the atoms. At the conduction-band bottom it is so large that the named shells are a poor description. Most metals' empty p shells aren't projected on, so their neighbours' counts and shares take in part of that weight."]}, "run_times": {"this_property": ["Our DFT code, r²SCAN single point with density of states (36 atoms, 45 k-points, 420-point k-mesh for the density of states): 3.3 min on 16 vCPUs (Intel Xeon)."]}}